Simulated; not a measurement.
{"title": "Ordered monolayers of R–Si(OH)₃ (R = undec-10-enyl) on α-cristobalite SiO₂(101) with 4.9 single silanols per nm²", "method": "Plane-wave PAW DFT in VASP 6.6.1, at 0 K with no vibrations. rev-vdW-DF2 relaxed the structures, and r²SCAN+rVV10, optB88-vdW and BEEF-vdW are single points on those. The three vdW-DFs use VASP's recommended PAW datasets at 500 eV, and r²SCAN+rVV10 harder ones at 600 eV. The single points have real-space projectors, a dipole correction and on a metal a finer mesh of k-points than the relaxations. Smearing is Gaussian, of 0.15 eV on a metal and otherwise 0.03, and energies are extrapolated to none. At each density, rigid molecules with extended chains were packed from random starts, the learned potential PET-MAD-S with D3 relaxed and varied the best of those, and DFT relaxed the lowest few. The free molecule is the lowest of up to four conformers, with its chain extended.", "known_errors": "This kind of calculation missed our marks against measured monolayers, each of which was compared at its measured density, or else at the one with the lowest energy per molecule. For 33 layers the change of work function was off by 0.5 to 0.6 eV (69 to 87%, by the functional), mostly too negative, which is about as poor as guessing one value. Only 8 of those were measured from a clean face, and there rev-vdW-DF2 was off by 0.4 eV (56%). The tilts of 22 were off by 23° (109%), mostly too large. The thicknesses of 13 were off by 18%, and the densities of 18 by 19%, both mostly too small. The energies are unchecked. A second, harder search of 55 random layers found a packing over 0.1 eV lower for 3 of them, by up to 0.3 eV (16%). It moved their changes of work function, which depend strongly on the packing, by about 0.14 eV (12%) on average, and by up to 1.6 eV. Finer k-points moved 16 layers' energies by at most 0.02 eV (0.3% on average). The layer is a perfect crystal with at most three molecules in its cell, on a flat face. So small a cell can space the heads unevenly, which overstates a layer's crowding. A real layer has disordered chains, domains and pinholes, and may rebuild the face, as thiolates do on Cu, Ag and Au by binding adatoms. The search started from the stated form of the head, with acidic protons free to move, so another form may be lower. No barrier to forming the layer, or to its falling apart, was calculated. The energies leave out the entropy that a gas loses on binding, and any solvent, so they don't by themselves say which density forms. Its silanols aren't condensed with each other, as a real silane layer's partly are.", "face": {"name": "α-cristobalite SiO₂(101) with 4.9 single silanols per nm²", "made": "The slab was cut from the bulk crystal, with two sheets of tetrahedra. Its lowest layers are held at the bulk's places, and their cut bonds are capped with H. Its top was annealed with the learned potential PET-MAD-S 1.6, and r²SCAN+rVV10 then chose among several forms. It keeps the lattice constants of r²SCAN+rVV10, and was relaxed again in each layer's own cell."}, "molecule": {"formula": "C₁₁H₂₄O₃Si", "smiles": "O[Si](O)(O)CCCCCCCCCC=C", "R": "undec-10-enyl"}, "equation": "O–H* + R–Si(OH)₃ → O–Si(OH)₂R* + H₂O", "notation": "* marks what is on the face, and a negative energy is downhill from the clean face and the gas. A tilt is from the face's normal, and the thickness runs from the clean face's highest atom to each molecule's highest, both other than H, and is averaged over the cell's molecules. The change of work function is that of the vacuum level over the face, against that under the slab. It leaves out band bending.", "layers": [{"molecules_per_nm²": 4.9, "area_per_molecule_Å²": 20.4, "molecules_in_the_cell": 2, "k_points": "4×2", "energy_of_the_equation_per_molecule_eV": {"rev-vdW-DF2": -1.46, "r²SCAN+rVV10": -1.49, "optB88-vdW": -1.94, "BEEF-vdW": -1.19}, "energy_per_area_in_rev-vdW-DF2_eV_per_nm²": -7.2, "change_of_work_function_eV": {"rev-vdW-DF2": 0.26, "r²SCAN+rVV10": 0.32, "optB88-vdW": 0.26, "BEEF-vdW": 0.25}, "tilt_of_each_tail_degrees": [26, 23], "thickness_Å": 14.4, "gauche_bonds_within_the_cell's_tails": 0, "each_molecule's_bonds_to_the_face_Å": ["Si–O 1.69", "Si–O 1.68"], "packings_relaxed_with_the_potential": 80, "DFT's_other_packings_above_it_eV_per_molecule": [0.06, 0.1]}, {"molecules_per_nm²": 2.45, "area_per_molecule_Å²": 40.8, "molecules_in_the_cell": 1, "k_points": "4×2", "energy_of_the_equation_per_molecule_eV": {"rev-vdW-DF2": -1.56, "r²SCAN+rVV10": -1.55, "optB88-vdW": -1.98, "BEEF-vdW": -1.42}, "energy_per_area_in_rev-vdW-DF2_eV_per_nm²": -3.8, "change_of_work_function_eV": {"rev-vdW-DF2": 0.15, "r²SCAN+rVV10": 0.17, "optB88-vdW": 0.14, "BEEF-vdW": 0.14}, "tilt_of_each_tail_degrees": [62], "thickness_Å": 8.3, "gauche_bonds_within_the_cell's_tails": 0, "each_molecule's_bonds_to_the_face_Å": ["Si–O 1.66"], "packings_relaxed_with_the_potential": 80, "DFT's_other_packings_above_it_eV_per_molecule": [0.07, 0.16]}], "between_the_densities": {"molecules_per_nm²_with_the_lowest_energy_per_molecule": {"rev-vdW-DF2": 2.45, "r²SCAN+rVV10": 2.45, "optB88-vdW": 2.45, "BEEF-vdW": 2.45}, "one_density_is_within_0.05_eV_of_the_lowest_in_every_method": true, "energy_of_each_added_molecule_eV": {"from 2.45 to 4.90 per nm²": {"rev-vdW-DF2": -1.4, "r²SCAN+rVV10": -1.4, "optB88-vdW": -1.9, "BEEF-vdW": -1.0}}, "note": "An added molecule's energy is a small difference between two layers, which magnifies their errors several times."}, "structure_of_one_layer": {"molecules_per_nm²": 4.9, "cell_Å": [[3.727, -3.173, 0.0], [5.402, 6.346, 0.0], [0.0, 0.0, 42.0]], "atoms_Å": ["O 5.86 1.10 2.33 held", "Si 6.59 2.54 2.35 held", "H 7.08 2.81 1.00 held", "O 5.54 3.69 2.77 held", "Si 2.25 0.29 2.84 held", "H 1.73 0.18 1.47 held", "O 3.73 -0.36 2.90 held", "O 2.38 1.84 3.29 held", "Si 5.23 0.02 3.35 held", "O 7.81 2.58 3.41 held", "Si 5.38 4.89 3.86", "O 1.29 -0.49 3.90", "O 5.22 0.60 4.88", "O 5.21 4.27 5.34", "O 4.02 -1.17 6.46", "Si 4.69 0.30 6.39", "O 3.58 1.40 6.84", "Si 5.86 4.35 6.83", "O 7.32 3.65 6.90", "O 0.62 -0.45 7.34", "Si 3.40 -2.30 7.45", "O 5.93 0.40 7.45", "Si 3.50 2.67 7.86", "O 4.84 3.56 7.78", "O 3.41 -1.85 9.02", "O 3.37 2.19 9.42", "Si 2.37 -1.56 10.32", "O 1.88 -0.01 10.38", "O 1.01 -2.49 10.05", "C 3.08 -1.99 11.99", "C 1.94 -2.19 13.00", "C 2.41 -2.50 14.42", "C 1.23 -2.85 15.34", "C 1.63 -3.21 16.77", "C 0.43 -3.59 17.64", "C 0.79 -4.00 19.07", "C -0.43 -4.38 19.90", "C -0.09 -4.73 21.36", "C -1.31 -5.12 22.14", "C -1.88 -4.37 23.09", "H 1.25 0.39 9.74", "H 1.23 -3.46 10.12", "H 3.70 -2.90 11.92", "H 3.76 -1.17 12.31", "H 1.29 -1.30 13.03", "H 1.30 -3.03 12.66", "H 2.97 -1.64 14.83", "H 3.12 -3.35 14.40", "H 0.67 -3.69 14.90", "H 0.53 -1.99 15.37", "H 2.16 -2.36 17.24", "H 2.35 -4.05 16.75", "H -0.28 -2.75 17.67", "H -0.12 -4.43 17.15", "H 1.50 -4.84 19.04", "H 1.32 -3.16 19.56", "H -0.94 -5.24 19.43", "H -1.16 -3.55 19.90", "H 0.64 -5.56 21.37", "H 0.40 -3.86 21.84", "H -1.77 -6.08 21.87", "H -2.80 -4.69 23.60", "H -1.46 -3.41 23.39", "Si 2.93 3.14 10.73", "O 3.77 4.57 10.52", "O 1.34 3.46 10.70", "C 3.32 2.26 12.31", "C 2.73 2.84 13.60", "C 2.72 1.78 14.70", "C 2.12 2.22 16.04", "C 1.96 1.05 17.00", "C 1.36 1.41 18.36", "C 1.16 0.19 19.26", "C 0.57 0.53 20.63", "C 0.41 -0.72 21.52", "C -0.16 -0.42 22.87", "C 0.50 -0.58 24.02", "H 4.74 4.43 10.33", "H 0.86 4.04 10.06", "H 2.93 1.23 12.16", "H 4.41 2.14 12.40", "H 3.32 3.72 13.93", "H 1.70 3.20 13.44", "H 3.75 1.41 14.87", "H 2.14 0.91 14.33", "H 1.13 2.69 15.87", "H 2.76 3.00 16.50", "H 2.94 0.56 17.16", "H 1.31 0.28 16.52", "H 2.02 2.14 18.87", "H 0.39 1.92 18.21", "H 0.50 -0.54 18.75", "H 2.13 -0.32 19.40", "H -0.41 1.02 20.50", "H 1.23 1.25 21.15", "H -0.25 -1.44 20.99", "H 1.39 -1.22 21.63", "H -1.18 -0.02 22.89", "H 0.05 -0.32 24.98", "H 1.52 -0.97 24.05"]}, "run_times": ["rev-vdW-DF2 relaxation of a molecule in VASP, with the learned potential PET-MAD-S choosing the steps, 3 runs (39 atoms): 426 to 621 s each on 32 vCPUs (AMD EPYC).", "single points of a molecule in VASP, in rev-vdW-DF2, optB88-vdW, BEEF-vdW (39 atoms): 447 s on 32 vCPUs (Intel Xeon).", "single points of a molecule in VASP, in r²SCAN+rVV10 (39 atoms): 502 s on 32 vCPUs (Intel Xeon).", "rev-vdW-DF2 relaxation of a molecule in VASP, with the learned potential PET-MAD-S choosing the steps (3 atoms): 206 s on 8 vCPUs (AMD EPYC).", "single points of a molecule in VASP, in rev-vdW-DF2, optB88-vdW, BEEF-vdW (3 atoms): 410 s on 8 vCPUs (AMD EPYC).", "single points of a molecule in VASP, in r²SCAN+rVV10 (3 atoms): 295 s on 8 vCPUs (AMD EPYC).", "search over packings with the learned potential PET-MAD-S and D3 (100 atoms): 739 s on 32 vCPUs (AMD EPYC).", "rev-vdW-DF2 relaxation in VASP, with the learned potential PET-MAD-S choosing the steps, 6 runs (64 to 100 atoms): 468 to 865 s each on 32 vCPUs (AMD EPYC, Intel Xeon).", "rev-vdW-DF2 relaxation in VASP, with the learned potential PET-MAD-S choosing the steps, 3 runs (28 atoms): 519 to 761 s each on 16 vCPUs (AMD EPYC).", "single points in VASP, in rev-vdW-DF2, optB88-vdW, BEEF-vdW, 2 runs (64 to 100 atoms): 585 to 1,184 s each on 32 vCPUs (AMD EPYC).", "single points in VASP, in r²SCAN+rVV10, 3 runs (28 to 100 atoms): 545 to 917 s each on 32 vCPUs (AMD EPYC).", "single points in VASP, in rev-vdW-DF2, with spin, 2 runs (64 to 100 atoms): 417 to 613 s each on 32 vCPUs (AMD EPYC).", "single points in VASP, in rev-vdW-DF2, optB88-vdW, BEEF-vdW (28 atoms): 668 s on 16 vCPUs (AMD EPYC).", "search over packings with the learned potential PET-MAD-S and D3 (64 atoms): 450 s on 16 vCPUs (AMD EPYC)."]}